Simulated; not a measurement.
{"formula": "BiMgAtO6", "space_group": "P312", "property": "band gap", "method": {"name": "HSE06, without phonons or spin–orbit coupling, but for the values that name the coupling", "program": "dft", "known_error": "In our tests on 56 compounds of Tl, Pb or Bi, HSE06 without spin–orbit coupling missed the measured gap by 0.5 eV on average, and was usually too wide."}, "notes": ["HSE06's band edges were sought on its k-mesh, at points where the ground state's bands lie at or near their edges, and where its own levels pointed to a narrower gap. So a place that symmetry doesn't fix is usually taken from those bands, and is only rough.", "The change that spin–orbit coupling makes to the gap is from HSE06 made self-consistent with it.", "In our tests on 16 gaps under 4 eV, HSE06 with the coupling was 0.2 eV narrower than measured on average, and it can be 1 eV narrower in an ionic crystal.", "Coordinates of k are in the reciprocal axes of the conventional cell.", "The remaining notes are on the crystal's structure and ground state.", "Nearly all the compounds of At from which the hull is built are copies of like elements' compounds, so a missing competing phase is likelier than usual.", "Spin–orbit coupling, left out unless a result names it, is strong in At. In our r²SCAN tests it raised four astatides' formation energies by 0.2 eV per At atom, lowered KAtF₄'s by as much, and narrowed the astatides' gaps by up to 0.9 eV."], "structure": {"cell": {"a": 5.347, "c": 4.964}, "sites": [["Bi", "1a", 0, 0, 0], ["Mg", "1d", "1/3", "2/3", 0.5], ["At", "1f", "2/3", "1/3", 0.5], ["O", "6l", 0.3668, 0.011, 0.7234]], "relaxed_in": "r²SCAN", "starting_structure": "a guess, made by putting other elements into another crystal's structure, with its cell estimated from like compounds, by learned potentials and a fit to DFT's volumes"}, "values": {"band_gap_eV": 1.15, "gap_type": "indirect", "valence_top_at": "near k = (0.67, −0.33, 0.15)", "conduction_bottom_at": "near k = (0.66, −0.33, 0.29)", "least_direct_gap_eV": 1.21, "least_direct_gap_at": "near k = (0.66, −0.33, 0.21)", "band_gap_with_spin_orbit_eV": 0.94, "least_direct_gap_with_spin_orbit_eV": 0.99}, "ground_state": {"method": "r²SCAN", "program": "dft", "energy_above_hull_meV_per_atom": 99, "band_gap_eV": 0.54, "band_gap_with_spin_orbit_eV": 0.38, "magnetic_order": "none"}, "notes_on_the_results": {"notes": ["At their nearest, the two edges' k-points lie 0.17 Å⁻¹ apart.", "The coupling changes the ground state's gap by at most a third, and on average narrows its direct gaps by under a third of the least one, so the bands are taken not to be inverted by it."]}, "run_times": {"this_property": ["HSE06 single point with band energies (9 atoms, 150 k-points, bands at 5 k-points): 92 s on 16 vCPUs (Intel Xeon).", "HSE06+SOC single point with band energies (9 atoms, 150 k-points, bands at 4 k-points): 9.0 min on 16 vCPUs (Intel Xeon).", "Together these used 2.8 vCPU-hours."]}}